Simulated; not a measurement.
{"material": "Pca2₁ PtGeSe(010) on Pm-3m SrZrO₃(100)", "family": "junctions of semiconductors and insulators", "design": {"substrate": "SrZrO3 Pm-3m", "film": "PtGeSe", "fit": 1}, "method": "One abrupt interface between two stoichiometric slabs in vacuum, at 0 K, with the film strained to the substrate. Indices are on the axes of each space group's standard setting. Each crystal was relaxed beforehand in r²SCAN+rVV10 in VASP. The learned potential PET-MAD ranked its faces and endings, and with D3 chose the arrangement, and but for magnetic metals and some other magnets set the film's thinning and inner displacements and each slab's far face, which DFT holds as they are. r²SCAN+rVV10 in our DFT code (PAW, 480 eV, dipole correction) relaxed up to 6 Å on each side of the interface, and the same atoms of each slab alone, for up to three pairs of endings. The values are those of the pair with the highest work of separation less the cost of its two cuts, which is the potential's less what the bare slabs gain in DFT. Band edges are those of the unstrained bulk crystals in HSE06, plus any spin–orbit shift from r²SCAN in VASP, lined up by the atoms' potentials in each slab's middle, and followed to the interface along any field there.", "check_against_measurements": {"summary": "The valence offsets were compared with published measurements on 103 pairs, whatever face was measured, and the conduction offsets on 40, many of them derived from measured gaps. They were 0.91 and 0.93 eV off (root mean square). Half of the valence offsets were within 0.38 eV, but 19 missed by over 1 eV, and the worst by 3.9 eV. Sorted afterwards, those with a face that is said to be made neutral by a partly filled plane, or with a warning of a field, did no better than predicting no change, and those with a gap of over 6 eV were about 1.2 eV off. The work and the dipole are unchecked. About a fifth of the library was added after this comparison: most of its magnets, ordered alloys and semimetals, every crystal of over 24 atoms, and those with Pr, Nd or a noble gas.", "properties": {"valence offset": {"bar": "missed, with a mean error in a change of 0.92 eV, against a bar of 0.35 and 1.76 for predicting no change", "least_change_taken_as_resolved": "0.95 eV"}, "conduction offset": {"bar": "missed, with a mean error in a change of 0.70 eV, against a bar of 0.35 and 1.42 for predicting no change", "least_change_taken_as_resolved": "0.95 eV"}}}, "warnings": ["Nothing tests how far the two crystals would react in time, or whether this interface could be grown. Other faces, endings or oxygen contents can give very different values."], "substrate": {"formula": "SrZrO3", "space_group": "Pm-3m", "lattice_lengths_A": [4.14, 4.14, 4.14], "face": "(100)", "cells_in_the_ending": 1, "outer_planes_before_relaxing": "ZrO₂, SrO at 2.1 Å", "on_the_relaxed_bare_face": "each element's outermost atom lies at a depth of 0.0 Å for O, 0.2 Å for Zr and 2.1 Å for Sr", "hse06_gap_eV": 4.85, "r2scan_rvv10_gap_without_spin_orbit_coupling_eV": 3.9, "spin_orbit_coupling_included": true, "bare_ionisation_energy_eV": 5.9, "bare_electron_affinity_eV": 1.05}, "film": {"formula": "PtGeSe", "space_group": "Pca2_1", "lattice_lengths_A": [6.037, 6.093, 6.01], "face": "(010)", "cells_in_the_ending": 1, "outer_planes_before_relaxing": "Se₂, Pt₂ at 0.8 Å, Ge₂ at 1.5 Å, Ge₂ at 3.0 Å", "on_the_relaxed_bare_face": "each element's outermost atom lies at a depth of 0.0 Å for Se, 1.0 Å for Pt and 1.6 Å for Ge", "note": "The lattice lengths are the unstrained crystal's, and the bare levels the strained film's.", "hse06_gap_eV": 0.9, "r2scan_rvv10_gap_without_spin_orbit_coupling_eV": 0.67, "spin_orbit_coupling_included": true, "bare_ionisation_energy_eV": 5.88, "bare_electron_affinity_eV": 4.98}, "fit": "1 cell of PtGeSe(010) on 2 of SrZrO₃(100), with [100] along [011], in 34.3 Å² and 98 atoms; the film is strained by −2.6% and −3.0% in the plane and +2.0% along its normal", "values": {"valence_offset_eV": 0.11, "conduction_offset_eV": -3.84, "work_of_separation_J_per_m2": 0.62, "shortest_distance_across_A": 2.97, "interface_dipole_eV": 0.09, "alignment": "between types I and II, as the two valence edges are nearly level"}, "standard_errors": {"work_of_separation_J_per_m2": 0.03, "valence_offset_eV": 0.15, "conduction_offset_eV": 0.15, "interface_dipole_eV": 0.55, "shortest_distance_across_A": 0.08}, "definitions": {"valence_offset_eV": "The film's valence edge less the substrate's.", "conduction_offset_eV": "The film's conduction edge less the substrate's.", "work_of_separation_J_per_m2": "The energy to part the interface into two relaxed slabs, with the film still strained.", "shortest_distance_across_A": "The shortest distance between an atom of the substrate and one of the film.", "interface_dipole_eV": "How far joining raises the film's levels against the substrate's, from where a common vacuum level puts them.", "standard_errors": "Rough allowances for tied endings, a field in a slab, charge in r²SCAN's bands or a semimetal's gap on the k-mesh. They aren't statistical, and leave out the method's own error."}, "search": ["the learned potential PET-MAD, with D3's dispersion, relaxed 32 placings of 2 pairs of endings, and has a work of separation of 0.94 J/m² for this one", "SrZrO₃ ends, before relaxing and in one cell of its face, in ZrO₂, SrO at 2.1 Å", "PtGeSe ends, before relaxing and in one cell of its face, in Se₂, Pt₂ at 0.8 Å, Ge₂ at 1.5 Å, Ge₂ at 3.0 Å"], "other_endings": ["in the same DFT with SrZrO₃ ending in SrO, ZrO₂ at 2.1 Å, which ranks 0.02 J/m² behind: valence offset +0.41 eV, conduction offset −3.55 eV, dipole +1.20 eV and work of separation 0.56 J/m², with a bare ionisation energy of 5.09 eV for SrZrO₃ and Se–Sr nearest across (its joined cell's furthest atom, of O, moved 0.51 Å)", "another pair of endings ties with the first, in this ranking or in the potential's alone, so its values could have come first"], "bonding": "shortest distance across 2.97 Å (Se–Zr, the film's atom first); contacts within 1.17 times their covalent radii and 0.7 Å of both atoms' shortest: Se–Zr 5.8 per nm² at 2.97 Å", "structure": {"cell_A": [[4.14, 4.14, 0.0], [-4.14, 4.14, 0.0], [0.0, 0.0, 60.48]], "symbols": "Sr O Zr O O Sr O Zr O O Sr O Zr O O Sr O Zr O O Sr O Zr O O Sr O Zr O O Sr O Zr O O Sr O Zr O O Sr O Zr O O Sr O Zr O O Se Se Pt Pt Ge Ge Ge Ge Pt Pt Se Se Se Se Pt Pt Ge Ge Ge Ge Pt Pt Se Se Se Se Pt Pt Ge Ge Ge Ge Pt Pt Se Se Se Se Pt Pt Ge Ge Ge Ge Pt Pt Se Se", "substrate_atoms": 50, "positions_from_the_learned_potential_A": [[-4.13, 4.15, 8.19], [2.05, 2.05, 7.87], [-2.07, 6.21, 9.9], [-0.0, 2.06, 9.96], [-2.07, 4.14, 9.96], [-0.0, 8.28, 12.09], [-2.07, 6.21, 12.03], [2.07, 2.07, 14.09], [0.0, 2.07, 14.09], [-2.07, 4.14, 14.09], [0.0, 0.0, 16.16], [2.07, 2.07, 16.16], [2.07, 2.07, 18.23], [0.0, 2.07, 18.23], [-2.07, 4.14, 18.23], [0.0, 0.0, 20.3], [2.07, 2.07, 20.3], [2.08, 2.08, 22.37], [-0.0, 2.52, 22.42], [-2.52, 4.15, 22.38], [4.1, 4.12, 24.56], [-1.81, 6.33, 24.4], [2.06, 2.09, 26.4], [-0.0, 2.07, 26.09], [-2.07, 4.14, 26.14], [0.01, 4.15, 8.19], [2.05, 6.19, 7.87], [2.07, 6.21, 9.9], [-0.0, 6.2, 9.96], [2.07, 4.14, 9.96], [-0.0, 4.14, 12.09], [2.07, 6.21, 12.03], [2.07, 6.21, 14.09], [0.0, 6.21, 14.09], [2.07, 4.14, 14.09], [0.0, 4.14, 16.16], [2.07, 6.21, 16.16], [2.07, 6.21, 18.23], [0.0, 6.21, 18.23], [2.07, 4.14, 18.23], [0.0, 4.14, 20.3], [2.07, 6.21, 20.3], [2.05, 6.2, 22.37], [-0.0, 5.75, 22.21], [2.53, 4.15, 22.26], [-0.01, 4.2, 24.56], [1.84, 6.07, 24.4], [2.04, 6.22, 26.4], [-0.0, 6.24, 26.51], [2.05, 4.15, 26.41], [-0.33, 7.74, 52.61], [0.55, 4.48, 52.61], [1.69, 6.58, 51.65], [1.71, 2.47, 51.65], [-0.37, 1.32, 51.05], [-1.31, 4.52, 51.05], [0.74, 6.59, 49.45], [1.7, 3.41, 49.45], [3.77, 4.47, 48.75], [-0.32, 4.52, 48.75], [-1.47, 2.43, 47.95], [-2.42, 5.62, 47.96], [-0.34, 7.69, 46.3], [0.6, 4.49, 46.3], [-2.37, 2.43, 45.51], [1.72, 2.37, 45.51], [-0.34, 1.31, 44.77], [-1.3, 4.49, 44.77], [0.77, 6.56, 43.27], [1.72, 3.38, 43.27], [3.78, 4.44, 42.53], [-0.3, 4.5, 42.53], [-1.47, 2.42, 41.74], [-2.41, 5.62, 41.74], [-0.34, 7.69, 40.09], [0.6, 4.49, 40.09], [-2.37, 2.43, 39.29], [1.72, 2.37, 39.3], [-0.34, 1.31, 38.55], [-1.3, 4.49, 38.56], [0.77, 6.56, 37.05], [1.72, 3.38, 37.06], [3.78, 4.44, 36.32], [-0.3, 4.5, 36.32], [-1.47, 2.42, 35.52], [-2.41, 5.62, 35.53], [-0.35, 7.69, 33.87], [0.6, 4.5, 33.88], [-2.39, 2.44, 33.07], [1.71, 2.4, 33.08], [-0.36, 1.33, 32.39], [-1.32, 4.51, 32.39], [0.74, 6.59, 30.79], [1.71, 3.41, 30.8], [-0.36, 0.38, 30.18], [-0.36, 4.51, 30.18], [-1.5, 2.41, 29.28], [-2.4, 5.65, 29.28]], "relaxed_positions_A": [[-4.13, 4.15, 8.19], [2.05, 2.05, 7.87], [-2.07, 6.21, 9.9], [-0.0, 2.06, 9.96], [-2.07, 4.14, 9.96], [0.0, 8.28, 12.09], [-2.07, 6.21, 12.03], [2.07, 2.07, 14.09], [0.0, 2.07, 14.09], [-2.07, 4.14, 14.09], [0.0, 0.0, 16.16], [2.07, 2.07, 16.16], [2.07, 2.07, 18.23], [0.0, 2.07, 18.23], [-2.07, 4.14, 18.23], [0.0, 0.0, 20.3], [2.07, 2.07, 20.3], [2.09, 2.08, 22.35], [0.0, 2.46, 22.49], [-2.48, 4.14, 22.42], [4.12, 4.16, 24.49], [-1.74, 6.34, 24.41], [2.09, 2.09, 26.37], [-0.0, 2.07, 26.11], [-2.07, 4.14, 26.16], [0.01, 4.15, 8.19], [2.05, 6.19, 7.87], [2.07, 6.21, 9.9], [-0.0, 6.2, 9.96], [2.07, 4.14, 9.96], [0.0, 4.14, 12.09], [2.07, 6.21, 12.03], [2.07, 6.21, 14.09], [0.0, 6.21, 14.09], [2.07, 4.14, 14.09], [0.0, 4.14, 16.16], [2.07, 6.21, 16.16], [2.07, 6.21, 18.23], [0.0, 6.21, 18.23], [2.07, 4.14, 18.23], [0.0, 4.14, 20.3], [2.07, 6.21, 20.3], [2.05, 6.2, 22.35], [0.0, 5.75, 22.21], [2.52, 4.14, 22.29], [-0.03, 4.18, 24.5], [1.76, 6.06, 24.41], [2.03, 6.21, 26.38], [-0.0, 6.22, 26.73], [2.06, 4.14, 26.47], [-0.34, 7.74, 52.58], [0.55, 4.49, 52.58], [1.68, 6.58, 51.63], [1.71, 2.47, 51.63], [-0.38, 1.32, 51.03], [-1.31, 4.53, 51.03], [0.73, 6.59, 49.43], [1.7, 3.42, 49.43], [3.77, 4.48, 48.73], [-0.33, 4.52, 48.73], [-1.48, 2.44, 47.93], [-2.43, 5.63, 47.93], [-0.34, 7.7, 46.28], [0.59, 4.49, 46.28], [-2.38, 2.44, 45.48], [1.71, 2.38, 45.49], [-0.35, 1.32, 44.75], [-1.31, 4.49, 44.75], [0.76, 6.56, 43.25], [1.72, 3.39, 43.25], [3.78, 4.45, 42.51], [-0.31, 4.51, 42.51], [-1.48, 2.42, 41.72], [-2.41, 5.63, 41.72], [-0.34, 7.7, 40.06], [0.59, 4.49, 40.06], [-2.38, 2.44, 39.27], [1.71, 2.38, 39.27], [-0.35, 1.32, 38.53], [-1.31, 4.49, 38.54], [0.76, 6.56, 37.03], [1.72, 3.39, 37.03], [3.78, 4.45, 36.29], [-0.31, 4.51, 36.3], [-1.48, 2.42, 35.5], [-2.41, 5.63, 35.5], [-0.35, 7.7, 33.85], [0.59, 4.5, 33.85], [-2.39, 2.44, 33.04], [1.71, 2.4, 33.05], [-0.36, 1.35, 32.36], [-1.34, 4.51, 32.36], [0.76, 6.58, 30.77], [1.71, 3.39, 30.77], [-0.35, 0.36, 30.16], [-0.35, 4.5, 30.16], [-1.47, 2.39, 29.26], [-2.39, 5.63, 29.26]], "largest_force_eV_per_A": 0.025}, "notes_on_the_results": {"warnings": ["In the slab of SrZrO₃, the elements' potentials have shifted from the bulk's by amounts that differ by 0.25 eV, and their mean places its edges."]}, "run_times": ["structure search with the learned potential PET-MAD and D3 (98 atoms): 208 s on 16 vCPUs (AMD EPYC).", "r²SCAN+rVV10 potentials and edges of a bulk crystal in our DFT code, 2 runs (5 to 12 atoms): 4 to 9 s each on 16 vCPUs (AMD EPYC).", "HSE06 band edges of a bulk crystal in our DFT code, 2 runs (5 to 12 atoms): 7 to 22 s each on 16 vCPUs (AMD EPYC).", "r²SCAN+rVV10 relaxation of a slab in our DFT code, 5 runs (48 to 98 atoms): 41 to 890 s each on 16 vCPUs (AMD EPYC, Intel Xeon).", "r²SCAN+rVV10 single point of a slab in our DFT code, 5 runs (48 to 98 atoms): 25 to 381 s each on 16 vCPUs (AMD EPYC, Intel Xeon)."]}